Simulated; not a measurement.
{"material": "P4/nmm PaAs₂(001) on Fm-3m SnF₃(100)", "family": "metals on semiconductors and insulators", "design": {"substrate": "SnF3", "film": "PaAs2", "fit": 1}, "method": "One abrupt interface between two stoichiometric slabs in vacuum, at 0 K, with the film strained to the substrate. Indices are on the axes of each space group's standard setting. Each crystal was relaxed beforehand in r²SCAN+rVV10 in VASP. The learned potential PET-MAD ranked its faces and endings, and with D3 chose the arrangement, and but for magnetic metals and some other magnets set the film's thinning and inner displacements and each slab's far face, which DFT holds as they are. r²SCAN+rVV10 in our DFT code (PAW, 480 eV, dipole correction) relaxed up to 6 Å on each side of the interface, and the same atoms of each slab alone, for up to three pairs of endings. The values are those of the pair with the highest work of separation less the cost of its two cuts, which is the potential's less what the bare slabs gain in DFT. Band edges are those of the unstrained bulk crystals in HSE06, plus any spin–orbit shift from r²SCAN in VASP, lined up by the atoms' potentials in each slab's middle, and followed to the interface along any field there.", "check_against_measurements": {"summary": "The barriers were compared with published measurements on 249 pairs, whatever face was measured and with a pair's two barriers related by its measured gap, and were 0.45 eV off for electrons and 0.53 for holes (root mean square), with the largest misses on wide gaps. Their differences between two substrates under one metal beat predicting none, though for electrons only narrowly without the gaps of over 5 eV, but those between two metals on one substrate didn't: they were 0.44 eV off against 0.38, though 70% of those measured at 0.2 eV or more had the right sign. The works were compared with those of 62 pairs, mostly from liquid drops on ceramics or glass and then raised by 28% (the median by which the solid metals' calculated surface energies exceed their liquids' measured surface tensions), and were 0.76 J/m² too high on average, most of all on nitrides, SiC and diamond, and their differences were worse than predicting none (1.04 against 0.54 J/m²). The dipole is unchecked. Where two metals' barriers were calculated to differ by 0.65 eV or more, the measured difference was typically a third of that, so a ranking of metals is the calculation's, and may not hold in real contacts. The 25 electron barriers that were calculated at 0.6 eV or less, with 1.5 eV or more for holes, were 0.5 eV too low on average. About a fifth of the library was added after this comparison: most of its magnets, ordered alloys and semimetals, every crystal of over 24 atoms, and those with Pr, Nd or a noble gas. Eleven electron barriers with those metals, seven of them Cr's, were then 0.77 eV off, or 0.43 without Cr on BN, which was 2.2 eV too low. Three more were stopped unfinished.", "properties": {"electron barrier": {"bar": "missed, with an error in a change of substrate of 0.63 eV, against a bar of 0.40 and 1.31 for predicting no change", "least_change_taken_as_resolved": "0.65 eV"}, "hole barrier": {"bar": "missed, with an error in a change of substrate of 0.80 eV, against a bar of 0.40 and 1.71 for predicting no change", "least_change_taken_as_resolved": "0.8 eV"}}, "failed": {"a barrier's change between two metals on one substrate": "an error of 0.44 eV, against a bar of 0.40 and 0.38 for predicting no change", "work of separation": "an error in a change of 1.04 J/m², against a bar of 0.45 and 0.54 for predicting no change"}}, "known_limit": "Against measurements of liquid metals on crystals with a gap, this method's works of separation did worse than predicting no change. They are those of ideal, clean faces, and can be many times the measured ones, above all on diamond, SiC and nitrides. Our DFT code often warns that a k-mesh, which is shifted off Γ, lacks the crystal's symmetry. For 107 bulk crystals with that warning, the HSE06 gaps were within 0.1 eV of VASP's. Its effect on the slabs is untested.", "warnings": ["Nothing tests how far the two crystals would react in time, or whether this interface could be grown. Other faces, endings or oxygen contents can give very different values."], "caution": "Some of these results are doubtful; see the notes after them.", "substrate": {"formula": "SnF3", "space_group": "Fm-3m", "lattice_lengths_A": [8.683, 8.683, 8.683], "face": "(100)", "cells_in_the_ending": 1, "outer_planes_before_relaxing": "F, Sn₂F₄ at 2.0 Å", "on_the_relaxed_bare_face": "each element's outermost atom lies at a depth of 0.0 Å for F and 1.2 Å for Sn", "hse06_gap_eV": 3.97, "r2scan_rvv10_gap_without_spin_orbit_coupling_eV": 3.2, "spin_orbit_coupling_included": true, "bare_ionisation_energy_eV": 7.9, "bare_electron_affinity_eV": 3.93}, "film": {"formula": "PaAs2", "space_group": "P4/nmm", "lattice_lengths_A": [3.998, 3.998, 8.139], "face": "(001)", "cells_in_the_ending": 1, "outer_planes_before_relaxing": "As, Pa at 0.7 Å, As₂ at 2.9 Å", "on_the_relaxed_bare_face": "each element's outermost atom lies at a depth of 0.0 Å for As and 0.8 Å for Pa", "note": "The lattice lengths are the unstrained crystal's, and the bare levels the strained film's.", "bare_work_function_eV": 4.59}, "fit": "5 cells of PaAs₂(001) on 2 of SnF₃(100), with [2-10] along [001], in 75.4 Å² and 140 atoms; the film is strained by −2.9% and −2.9% in the plane and +2.6% along its normal", "values": {"electron_barrier_eV": 0.89, "hole_barrier_eV": 3.08, "work_of_separation_J_per_m2": 0.45, "shortest_distance_across_A": 2.36, "interface_dipole_eV": -0.23}, "standard_errors": {}, "definitions": {"electron_barrier_eV": "The substrate's conduction edge less the Fermi level.", "hole_barrier_eV": "The Fermi level less the substrate's valence edge.", "work_of_separation_J_per_m2": "The energy to part the interface into two relaxed slabs, with the film still strained.", "shortest_distance_across_A": "The shortest distance between an atom of the substrate and one of the film.", "interface_dipole_eV": "How far joining raises the film's levels against the substrate's, from where a common vacuum level puts them."}, "search": ["the learned potential PET-MAD, with D3's dispersion, relaxed 32 placings, and has a work of separation of 0.72 J/m² for this one", "SnF₃ ends, before relaxing and in one cell of its face, in F, Sn₂F₄ at 2.0 Å", "PaAs₂ ends, before relaxing and in one cell of its face, in As, Pa at 0.7 Å, As₂ at 2.9 Å"], "other_endings": [], "bonding": "shortest distance across 2.36 Å (Pa–F, the film's atom first); contacts within 1.17 times their covalent radii and 0.7 Å of both atoms' shortest: Pa–F 2.7 per nm² at 2.36–2.37 Å", "structure": {"cell_A": [[6.14, 6.14, 0.0], [-6.14, 6.14, 0.0], [0.0, 0.0, 50.4]], "symbols": "F Sn Sn F F F F F F Sn Sn F F F F F F Sn Sn F F F F F F Sn Sn F F F F F F Sn Sn F F F F F F Sn Sn F F F F F F Sn Sn F F F F F F Sn Sn F F F F F F Sn Sn F F F F F F Sn Sn F F F F F As Pa As As Pa As As Pa As As Pa As As Pa As As Pa As As Pa As As Pa As As Pa As As Pa As As Pa As As Pa As As Pa As As Pa As As Pa As As Pa As As Pa As As Pa As As Pa As As Pa As", "substrate_atoms": 80, "positions_from_the_learned_potential_A": [[-0.05, 6.34, 6.89], [-0.01, 11.93, 8.71], [-3.06, 8.77, 8.57], [-1.42, 7.16, 9.21], [1.42, 4.4, 8.51], [-1.43, 10.53, 8.54], [-4.74, 7.17, 9.18], [0.01, 5.29, 10.64], [-3.07, 9.19, 10.71], [3.07, 3.07, 12.74], [-0.0, 6.14, 12.74], [1.67, 4.47, 12.74], [-1.67, 7.81, 12.74], [-4.47, 7.81, 12.74], [4.47, 4.47, 12.74], [3.07, 3.07, 14.72], [-0.0, 6.14, 15.1], [0.0, 0.0, 17.08], [3.07, 3.07, 17.08], [-1.4, 7.54, 17.08], [1.4, 4.74, 17.08], [4.74, 4.74, 17.08], [-4.74, 7.54, 17.08], [0.0, 0.0, 19.06], [3.07, 3.07, 19.44], [3.07, 3.07, 21.42], [0.0, 0.0, 21.42], [1.67, 4.47, 21.42], [-1.67, 7.81, 21.42], [1.67, 1.67, 21.42], [4.47, 4.47, 21.42], [-3.02, 9.24, 23.44], [-0.28, 11.76, 23.78], [-5.83, 6.05, 25.6], [-3.01, 8.84, 25.63], [-1.83, 7.04, 25.05], [1.22, 4.76, 26.25], [-0.49, 10.56, 26.3], [1.43, 1.46, 24.92], [-5.02, 6.72, 27.32], [-0.05, 0.2, 6.89], [-0.01, 5.79, 8.71], [3.08, 8.77, 8.57], [4.72, 7.16, 9.21], [1.42, 10.54, 8.51], [-1.43, 4.39, 8.54], [1.4, 7.17, 9.18], [0.01, 11.43, 10.64], [3.07, 9.19, 10.71], [3.07, 9.21, 12.74], [6.14, 6.14, 12.74], [-4.47, 4.47, 12.74], [4.47, 7.81, 12.74], [1.67, 7.81, 12.74], [-1.67, 4.47, 12.74], [3.07, 9.21, 14.72], [6.14, 6.14, 15.1], [0.0, 6.14, 17.08], [3.07, 9.21, 17.08], [4.74, 7.54, 17.08], [1.4, 10.88, 17.08], [-1.4, 4.74, 17.08], [1.4, 7.54, 17.08], [0.0, 6.14, 19.06], [3.07, 9.21, 19.44], [-3.07, 3.07, 21.42], [0.0, 6.14, 21.42], [-4.47, 4.47, 21.42], [-1.67, 1.67, 21.42], [1.67, 7.81, 21.42], [-1.67, 4.47, 21.42], [3.02, 9.16, 23.46], [0.5, 5.91, 23.79], [-0.22, 5.92, 25.61], [3.07, 9.21, 25.7], [4.94, 7.26, 25.88], [-4.12, 4.99, 25.34], [-1.34, 4.3, 25.15], [0.62, 7.63, 26.03], [-1.27, 5.74, 27.32], [-0.12, 9.32, 43.51], [-3.81, 4.4, 42.7], [0.49, 11.15, 40.39], [1.72, 8.69, 40.4], [-0.12, 9.31, 38.08], [-3.8, 4.4, 37.33], [-0.12, 9.31, 35.11], [-3.8, 4.4, 34.36], [0.5, 11.14, 32.05], [1.73, 8.69, 32.07], [-0.12, 9.32, 29.77], [-3.8, 4.31, 28.87], [3.56, 8.09, 43.51], [-0.12, 3.18, 42.7], [-1.97, 3.78, 40.39], [-0.73, 1.32, 40.4], [3.57, 8.08, 38.08], [-0.12, 3.17, 37.33], [3.57, 8.08, 35.11], [-0.12, 3.17, 34.36], [-1.95, 3.8, 32.05], [-0.7, 1.3, 32.06], [3.6, 8.08, 29.82], [-0.13, 3.16, 28.93], [-1.35, 5.63, 43.51], [1.11, 6.86, 42.7], [-0.74, 7.46, 40.39], [0.5, 5.01, 40.4], [-1.35, 5.63, 38.08], [1.11, 6.86, 37.33], [-1.35, 5.63, 35.11], [1.11, 6.86, 34.36], [-0.74, 7.46, 32.05], [0.45, 5.01, 32.06], [-1.35, 5.65, 29.65], [1.16, 6.89, 29.01], [2.33, 4.4, 43.51], [4.79, 5.63, 42.7], [2.95, 6.24, 40.39], [-1.96, 9.92, 40.4], [2.34, 4.4, 38.08], [4.79, 5.63, 37.33], [2.34, 4.4, 35.11], [4.79, 5.63, 34.36], [2.95, 6.22, 32.08], [-1.99, 9.91, 32.06], [2.29, 4.41, 29.79], [4.73, 5.61, 29.0], [-5.04, 6.86, 43.51], [-2.58, 8.09, 42.7], [1.72, 2.55, 40.39], [-3.19, 6.23, 40.4], [-5.03, 6.86, 38.08], [-2.57, 8.09, 37.33], [-5.03, 6.86, 35.11], [-2.57, 8.08, 34.36], [1.71, 2.52, 32.04], [-3.19, 6.23, 32.03], [-5.02, 6.84, 29.64], [-2.58, 8.17, 28.86]], "relaxed_positions_A": [[-0.05, 6.34, 6.89], [-0.01, 11.93, 8.71], [-3.06, 8.77, 8.57], [-1.42, 7.16, 9.21], [1.42, 4.4, 8.51], [-1.43, 10.53, 8.54], [-4.74, 7.17, 9.18], [0.01, 5.29, 10.64], [-3.07, 9.19, 10.71], [3.07, 3.07, 12.74], [0.0, 6.14, 12.74], [1.67, 4.47, 12.74], [-1.67, 7.81, 12.74], [-4.47, 7.81, 12.74], [4.47, 4.47, 12.74], [3.07, 3.07, 14.72], [0.0, 6.14, 15.1], [0.0, 0.0, 17.08], [3.07, 3.07, 17.08], [-1.4, 7.54, 17.08], [1.4, 4.74, 17.08], [4.74, 4.74, 17.08], [-4.74, 7.54, 17.08], [0.0, 0.0, 19.06], [3.07, 3.07, 19.44], [3.07, 3.07, 21.42], [0.0, 0.0, 21.42], [1.67, 4.47, 21.42], [-1.67, 7.81, 21.42], [1.67, 1.67, 21.42], [4.47, 4.47, 21.42], [-3.01, 9.23, 23.42], [-0.09, 11.86, 23.67], [-5.8, 6.11, 25.55], [-2.98, 8.92, 25.7], [-1.81, 7.13, 25.08], [1.23, 4.75, 26.07], [-0.54, 10.61, 26.1], [1.51, 1.51, 24.93], [-5.06, 6.71, 27.29], [-0.05, 0.2, 6.89], [-0.01, 5.79, 8.71], [3.08, 8.77, 8.57], [4.72, 7.16, 9.21], [1.42, 10.54, 8.51], [-1.43, 4.39, 8.54], [1.4, 7.17, 9.18], [0.01, 11.43, 10.64], [3.07, 9.19, 10.71], [3.07, 9.21, 12.74], [6.14, 6.14, 12.74], [-4.47, 4.47, 12.74], [4.47, 7.81, 12.74], [1.67, 7.81, 12.74], [-1.67, 4.47, 12.74], [3.07, 9.21, 14.72], [6.14, 6.14, 15.1], [0.0, 6.14, 17.08], [3.07, 9.21, 17.08], [4.74, 7.54, 17.08], [1.4, 10.88, 17.08], [-1.4, 4.74, 17.08], [1.4, 7.54, 17.08], [0.0, 6.14, 19.06], [3.07, 9.21, 19.44], [-3.07, 3.07, 21.42], [0.0, 6.14, 21.42], [-4.47, 4.47, 21.42], [-1.67, 1.67, 21.42], [1.67, 7.81, 21.42], [-1.67, 4.47, 21.42], [3.02, 9.17, 23.43], [0.35, 5.96, 23.7], [-0.22, 5.96, 25.58], [3.09, 9.26, 25.72], [4.96, 7.32, 25.67], [-4.12, 4.99, 25.31], [-1.37, 4.36, 25.08], [0.72, 7.62, 25.88], [-1.24, 5.72, 27.28], [-0.13, 9.3, 43.49], [-3.81, 4.39, 42.67], [0.48, 11.13, 40.36], [1.72, 8.67, 40.37], [-0.12, 9.3, 38.06], [-3.81, 4.38, 37.3], [-0.12, 9.3, 35.09], [-3.81, 4.38, 34.33], [0.51, 11.15, 32.02], [1.71, 8.7, 32.04], [-0.12, 9.3, 29.77], [-3.8, 4.3, 28.86], [3.55, 8.07, 43.49], [-0.13, 3.16, 42.67], [-1.97, 3.76, 40.36], [-0.74, 1.31, 40.37], [3.56, 8.07, 38.06], [-0.12, 3.16, 37.3], [3.56, 8.07, 35.09], [-0.12, 3.15, 34.33], [-1.95, 3.81, 32.02], [-0.69, 1.3, 32.03], [3.58, 8.06, 29.81], [-0.13, 3.14, 28.92], [-1.36, 5.61, 43.49], [1.1, 6.84, 42.67], [-0.74, 7.45, 40.36], [0.49, 4.99, 40.37], [-1.35, 5.61, 38.06], [1.1, 6.84, 37.3], [-1.35, 5.61, 35.09], [1.1, 6.84, 34.33], [-0.76, 7.44, 32.02], [0.45, 5.01, 32.03], [-1.34, 5.62, 29.64], [1.15, 6.87, 28.98], [2.33, 4.39, 43.49], [4.78, 5.62, 42.67], [2.94, 6.22, 40.36], [-1.97, 9.9, 40.37], [2.33, 4.38, 38.06], [4.79, 5.61, 37.3], [2.33, 4.38, 35.09], [4.79, 5.61, 34.33], [2.94, 6.22, 32.05], [-1.97, 9.9, 32.03], [2.3, 4.4, 29.79], [4.73, 5.59, 28.97], [-5.04, 6.84, 43.49], [-2.58, 8.07, 42.67], [1.71, 2.54, 40.36], [-3.19, 6.22, 40.37], [-5.04, 6.84, 38.06], [-2.58, 8.07, 37.3], [-5.04, 6.84, 35.09], [-2.58, 8.07, 34.33], [1.71, 2.5, 32.02], [-3.19, 6.23, 32.0], [-5.04, 6.82, 29.65], [-2.58, 8.14, 28.82]], "largest_force_eV_per_A": 0.06}, "notes_on_the_results": {"warnings": ["The joined cell has rearranged, moving an atom of F in SnF₃ by 1.4 Å, and another search could end elsewhere.", "Alone, the slab of SnF₃ has rearranged, moving an atom of F by 2.2 Å. Its bare levels are that slab's, and the work is measured against it."]}, "run_times": ["structure search with the learned potential PET-MAD and D3 (140 atoms): 401 s on 16 vCPUs (AMD EPYC).", "r²SCAN+rVV10 potentials and edges of a bulk crystal in our DFT code (8 atoms): 5 s on 16 vCPUs (AMD EPYC).", "HSE06 band edges of a bulk crystal in our DFT code (8 atoms): 7 s on 16 vCPUs (AMD EPYC).", "r²SCAN+rVV10 relaxation of a slab in our DFT code, 2 runs (60 to 140 atoms): 160 to 3,884 s each on 16 vCPUs (AMD EPYC).", "r²SCAN+rVV10 single point of a slab in our DFT code, 2 runs (60 to 140 atoms): 311 to 3,529 s each on 16 vCPUs (AMD EPYC).", "r²SCAN+rVV10 relaxation of a slab in our DFT code (80 atoms): 50 s on 16 vCPUs (AMD EPYC).", "r²SCAN+rVV10 single point of a slab in our DFT code (80 atoms): 67 s on 16 vCPUs (AMD EPYC)."]}